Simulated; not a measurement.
{"material": "amorphous Al₅₇Si₃₇La₆ oxynitride with 37% N", "family": "silicate, aluminate and oxynitride glasses", "design": {"Al": 57, "Mg": 0, "Sr": 0, "La": 6, "Y": 0, "Sc": 0, "Ta": 0, "Ti": 0, "nitrogen": 37}, "nominal_atomic_percent": {"Al": 23.54, "Si": 15.28, "La": 2.48, "O": 36.99, "N": 21.72}, "method": "One small cell of this glass, which a learned potential quenched from the melt. r²SCAN in the DFT code relaxed the atoms without spin, in a cell whose volume the potential had set, and HSE06 was run on the result. A gap lies between a cell's highest filled and lowest empty levels at Γ, so tail and defect states count. The formation energy is from the elements' crystals and O₂ and N₂ molecules, with no correction. The quench is many orders of magnitude faster than any real melt's, and the glass has no hydrogen or pores, so a deposited film may be denser or lighter. This composition may crystallise, unmix or lose nitrogen when it is really melted.", "check_against_measurements": "None of these values has been checked against measurements.", "atoms_in_the_cell": {"Al": 18, "La": 2, "N": 18, "O": 29, "Si": 13}, "shows_crystalline_order": false, "formation_energy_ev_per_atom": -2.303, "r2scan_gap_ev": 2.816, "hse06_gap_ev": 3.829, "relaxation": {"converged": true, "steps": 6, "energy_change_ev": -0.083, "largest_force_left_ev_per_angstrom": 0.056}, "structure_from_the_learned_potential": {"cubic_cell_side_angstrom": 9.891, "positions_angstrom": {"Al": [[0.433, 8.282, 1.292], [1.836, 5.276, 6.503], [4.239, 7.531, 3.57], [2.169, 1.604, 8.737], [7.763, 6.799, 1.552], [7.943, 9.407, 0.259], [5.537, 9.231, 1.405], [5.175, 5.046, 6.396], [3.828, 7.46, 7.469], [6.055, 9.852, 7.804], [8.874, 0.056, 5.827], [7.354, 5.414, 8.276], [4.142, 9.548, 5.351], [3.167, 4.742, 2.755], [7.182, 8.843, 3.807], [9.018, 6.092, 5.271], [0.895, 0.552, 3.592], [7.149, 2.476, 9.016]], "La": [[4.092, 4.224, 9.4], [7.316, 2.64, 5.529]], "N": [[5.935, 6.96, 7.313], [3.945, 3.272, 1.957], [4.5, 5.706, 3.618], [1.935, 7.867, 7.381], [7.906, 7.524, 4.903], [0.585, 9.346, 5.136], [4.127, 8.126, 1.862], [4.21, 6.937, 9.236], [1.007, 0.305, 8.394], [6.149, 9.03, 9.454], [1.341, 4.557, 3.115], [7.311, 8.617, 1.928], [7.081, 6.382, 9.79], [8.334, 1.174, 9.544], [5.157, 1.041, 1.984], [8.94, 1.598, 6.813], [2.509, 5.81, 1.244], [1.941, 3.66, 5.599]], "O": [[1.909, 8.168, 0.212], [5.377, 8.769, 4.281], [3.181, 2.61, 7.735], [9.716, 6.703, 1.843], [8.4, 6.274, 7.045], [9.465, 8.362, 9.556], [0.095, 4.546, 0.606], [0.666, 2.626, 8.855], [7.663, 0.466, 4.575], [3.554, 5.77, 6.773], [3.026, 1.489, 0.299], [5.929, 4.392, 7.912], [0.9, 6.514, 5.463], [4.558, 9.16, 7.033], [0.175, 9.606, 2.253], [6.545, 5.051, 5.228], [8.36, 3.945, 8.586], [6.187, 3.142, 0.47], [7.206, 5.762, 2.777], [1.003, 5.07, 8.049], [9.229, 4.376, 4.965], [6.176, 1.684, 7.749], [3.027, 8.139, 4.908], [0.192, 2.125, 3.977], [6.313, 3.427, 3.206], [7.581, 9.065, 7.033], [4.674, 3.448, 5.763], [3.425, 1.2, 5.457], [2.492, 0.927, 2.923]], "Si": [[6.073, 5.061, 3.646], [1.502, 8.091, 5.707], [3.274, 7.257, 0.731], [5.885, 7.347, 9.1], [9.513, 1.3, 8.332], [7.344, 7.505, 6.493], [0.898, 5.386, 1.735], [0.079, 4.141, 8.953], [5.583, 2.679, 1.931], [3.274, 2.687, 6.053], [1.079, 8.583, 8.659], [3.475, 1.563, 1.861], [0.714, 3.594, 4.385]]}}, "structure_relaxed_by_dft": {"cubic_cell_side_angstrom": 9.891, "positions_angstrom": {"Al": [[0.416, 8.281, 1.301], [1.853, 5.261, 6.478], [4.243, 7.524, 3.572], [2.168, 1.605, 8.703], [7.74, 6.793, 1.561], [7.934, 9.405, 0.25], [5.53, 9.234, 1.418], [5.193, 5.042, 6.411], [3.835, 7.441, 7.472], [6.051, 9.848, 7.821], [8.875, 0.05, 5.836], [7.35, 5.411, 8.291], [4.151, 9.554, 5.35], [3.157, 4.745, 2.776], [7.207, 8.842, 3.805], [9.021, 6.096, 5.298], [0.89, 0.558, 3.596], [7.129, 2.476, 9.004]], "La": [[4.071, 4.18, 9.432], [7.353, 2.636, 5.531]], "N": [[5.929, 6.944, 7.323], [3.934, 3.288, 1.958], [4.493, 5.704, 3.629], [1.944, 7.871, 7.392], [7.942, 7.551, 4.925], [0.596, 9.355, 5.149], [4.123, 8.123, 1.865], [4.204, 6.92, 9.242], [1.003, 0.301, 8.375], [6.134, 9.016, 9.467], [1.321, 4.522, 3.087], [7.307, 8.615, 1.929], [7.076, 6.37, 9.807], [8.317, 1.17, 9.54], [5.144, 1.056, 1.971], [8.945, 1.592, 6.808], [2.513, 5.815, 1.259], [1.957, 3.653, 5.562]], "O": [[1.905, 8.173, 0.233], [5.381, 8.761, 4.278], [3.184, 2.621, 7.711], [9.714, 6.694, 1.847], [8.39, 6.286, 7.059], [9.471, 8.374, 9.562], [0.105, 4.552, 0.57], [0.66, 2.623, 8.836], [7.657, 0.46, 4.588], [3.563, 5.763, 6.76], [3.032, 1.548, 0.269], [5.935, 4.377, 7.932], [0.922, 6.52, 5.46], [4.555, 9.16, 7.031], [0.167, 9.582, 2.282], [6.561, 5.066, 5.242], [8.371, 3.94, 8.546], [6.177, 3.15, 0.474], [7.188, 5.78, 2.8], [1.014, 5.061, 8.019], [9.25, 4.384, 4.984], [6.179, 1.677, 7.734], [3.033, 8.144, 4.919], [0.173, 2.12, 3.985], [6.301, 3.44, 3.212], [7.568, 9.06, 7.045], [4.69, 3.46, 5.752], [3.45, 1.212, 5.431], [2.471, 0.941, 2.888]], "Si": [[6.068, 5.065, 3.67], [1.51, 8.105, 5.714], [3.272, 7.253, 0.733], [5.883, 7.333, 9.099], [9.504, 1.297, 8.338], [7.334, 7.511, 6.498], [0.896, 5.377, 1.718], [0.082, 4.134, 8.918], [5.574, 2.697, 1.943], [3.295, 2.698, 6.032], [1.095, 8.587, 8.674], [3.466, 1.58, 1.845], [0.709, 3.582, 4.379]]}}, "run_times": ["a learned potential's quench at 7 K/ps in LAMMPS, 4 melts to a run, 4 runs (402 atoms): 4,159 to 4,541 s each on 4 vCPUs (AMD EPYC).", "a learned potential's quench of 6 small cells in LAMMPS (80 atoms): 299 s on 4 vCPUs (AMD EPYC).", "r²SCAN relaxation, 6 runs (80 to 82 atoms): 19 to 74 s each on 16 vCPUs (AMD EPYC, Intel Xeon).", "r²SCAN single point, 6 runs (80 to 82 atoms): 5 to 21 s each on 16 vCPUs (AMD EPYC, Intel Xeon).", "HSE06 single point, 6 runs (80 to 82 atoms): 11 to 52 s each on 16 vCPUs (AMD EPYC, Intel Xeon)."]}